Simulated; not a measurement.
{"title": "Diffusion of Os through ordered Ta₄N₃, as an interstitial", "series": ["Guests in ordered Ta₄N₃, between the sites", "Os in conducting nitrides, between the sites"], "method": "Plane-wave PAW DFT in our DFT code, in a neutral periodic cell of the ideal crystal, of fixed size, at 0 K, with no zero-point energy or spin–orbit coupling. The learned potentials PET-MAD-S 1.6 and PET-OMat-S 1.0 proposed starting structures, and give none of the values. r²SCAN relaxed them with quicker settings: a 2×2×2 k-mesh, a smearing of 0.2 eV, coarser grids, larger cores for a host's late metals, and plane waves that fade out around 390 eV. r²SCAN's energies are single points at those structures, on a 6×6×6 mesh (interpolated from a coarser one) with that cutoff at 570 eV and a search for lower electronic and magnetic states, and are extrapolated from a smearing of 0.1 eV to none. PBEsol, RPBE and optB86b-vdW gave single points on the coarse mesh, with spin only where r²SCAN has moments and with those structures stretched to each one's own lattice, and take r²SCAN's correction for the mesh. Tantalum has 13 valence electrons.", "search": "As the barrier was high, each potential first led a narrow search of its own. Since a low form had been set aside, a wider search let a displaced atom go about 6.1 Å from the guest, in place of 4.7. That one is kept, and with the quicker settings its highest saddle lay 0.51 eV lower in r²SCAN. In it the potential found 69 forms and tried 294 paths between them. Over all the searches, r²SCAN made 102 relaxations, screened the saddles that could matter by single points, and made 50 climbing-image elastic bands, from bent starts. No saddle's vibrations were calculated. The search lets the guest push out a host atom that stays near, but adds no other defect to the ideal crystal. This is diffusion through the perfect lattice, while in a real film grain boundaries are often much faster.", "definitions": "The migration barrier is the highest saddle of the lowest path found on which the guest can travel without end, over the defect's lowest form. The highest saddle over the guest's own element is the solution energy plus the barrier. The guest comes from hexagonal close-packed Os. A relaxation volume is by how much the defect would swell the crystal at a fixed shape (which the bulk modulus also assumes), and directions are on the conventional cell's three axes.", "known_errors": "Interstitials' barriers in compounds haven't been checked against measurements. In tests, a final mesh 1.6 times as dense moved 9 barriers by 0.01 eV on average (0.4% of their size, and 0.03 eV at most), and 21 vacancies' formation energies by 0.03 eV on average (1.4% of their size, and 0.13 eV at most). Cells of twice the size moved 14 barriers by 0.09 eV on average (3.0% of their size, and 0.39 eV at most), and 12 vacancies' formation energies by 0.07 eV on average (2.3% of their size, and 0.29 eV at most). VASP in our DFT code's place moved 7 barriers by 0.01 eV on average (0.3% of their size, and 0.02 eV at most), and 4 vacancies' formation energies by 0.01 eV on average (0.3% of their size, and 0.02 eV at most). The search can miss a lower path or form. Of 53 routes that a test searched again, twice as hard and with other potentials, 4 ended with a saddle or a resting form over 0.1 eV lower, and 2 with one that much higher, by up to 23% of the barrier. ", "host": {"name": "ordered Ta₄N₃", "structure": "Nb₄N₃ type, which is rock salt with ordered vacancies on a quarter of the nitrogen sites", "space_group": "I4/mmm (139)", "r²SCAN lattice constants, Å": [4.381, 4.381, 8.578], "r²SCAN bulk modulus, GPa": 324, "supercell": "112 sites, at least 12.26 Å from their images", "formation energy, eV per atom": {"r²SCAN": -1.06, "PBEsol": -1.1, "RPBE": -0.75, "optB86b-vdW": -1.09}, "r²SCAN mean Bader charges, e": {"Ta": 1.41, "N": -1.89}}, "values": {"migration barrier, eV": {"r²SCAN": 2.87, "PBEsol": 3.14, "RPBE": 2.64, "optB86b-vdW": 3.04}, "solution energy, eV": {"r²SCAN": 7.11, "PBEsol": 7.03, "RPBE": 6.72, "optB86b-vdW": 6.78}, "highest saddle over the guest's own element, eV": {"r²SCAN": 9.99, "PBEsol": 10.18, "RPBE": 9.36, "optB86b-vdW": 9.82}, "directions": "That barrier is for travel within the (0 0 1) plane or any equivalent.", "migration barrier in all three dimensions (an upper bound), eV": {"r²SCAN": 3.42, "PBEsol": 3.92, "RPBE": 3.3, "optB86b-vdW": 3.8}, "agreement": "r²SCAN, PBEsol, RPBE and optB86b-vdW put the migration barrier from 2.64 to 3.14 eV, a spread of 17% of r²SCAN's value."}, "rates": {"about": "Each is log₁₀ of a rate in s⁻¹, as ν exp(−E/kT) with that functional's energy. ν is 9.1 THz, the frequency in a sine-shaped well of the limiting hop's r²SCAN height, length and mass. That leaves out the entropy and the number of equivalent hops, which can add two or more decades, and an error of 0.1 eV is 0.75 decades at 400 °C.", "one interstitial's passages over the highest saddle": {"100 °C": {"r²SCAN": -25.8, "PBEsol": -29.5, "RPBE": -22.6, "optB86b-vdW": -28.1}, "400 °C": {"r²SCAN": -8.5, "PBEsol": -10.6, "RPBE": -6.8, "optB86b-vdW": -9.8}, "800 °C": {"r²SCAN": -0.5, "PBEsol": -1.8, "RPBE": 0.6, "optB86b-vdW": -1.3}}}, "the lowest form, in r²SCAN": {"form": "The guest lies off the sites, 1.99 Å from the nearest.", "guest's nearest atoms' distances, Å": {"Ta": [2.32, 2.32, 2.45, 2.45, 2.45, 2.45]}, "guest's Bader charge, e": -1.51, "guest's Bader volume, Å³": 17.8, "guest's moment, μB": 0.0, "relaxation volume, Å³": 18.7, "atoms around the guest (x y z from it, Å)": "Ta 0.00 0.00 -2.32; Ta 0.00 0.00 2.32; Ta 2.45 0.00 0.00; Ta 0.00 2.45 0.00; Ta 0.00 -2.45 0.00; Ta -2.45 0.00 0.00; N 0.00 2.23 2.16; N -2.23 0.00 2.16; N 2.23 0.00 2.16; N 0.00 -2.23 2.16; N 0.00 2.23 -2.16; N 0.00 -2.23 -2.16; N 2.23 0.00 -2.16; N -2.23 0.00 -2.16; N 2.21 2.21 0.00; N 2.21 -2.21 0.00; N -2.21 2.21 0.00; N -2.21 -2.21 0.00"}, "the highest saddle, in r²SCAN": {"on a hop in which": "an atom of N moves 3.12 Å", "guest's nearest atoms' distances, Å": {"N": [2.19, 2.52], "Ta": [2.38, 2.39, 2.4, 2.63, 2.8, 2.82]}, "guest's Bader charge, e": -1.31, "guest's Bader volume, Å³": 18.2, "guest's moment, μB": 0.0, "relaxation volume, Å³": 24.0, "atoms around the guest (x y z from it, Å)": "N -0.92 -1.98 -0.12; Ta 0.85 -2.07 0.81; Ta -2.13 0.91 0.62; Ta 0.50 0.72 -2.23; N -1.81 0.69 -1.61; Ta 2.51 0.67 0.41; Ta 0.36 0.58 2.71; Ta 0.40 2.75 0.44; Ta -1.80 -1.41 -1.76; N 2.64 0.63 -1.76; N 0.40 -1.63 2.77; Ta 2.35 -1.53 -1.65; Ta -1.77 -1.51 2.35; N -1.84 0.66 2.68; N 2.85 -1.67 0.48; N 0.37 2.86 -1.72"}, "path": {"about": "Energies here are r²SCAN's with the quicker settings, over form A, which is the lowest with the final ones. These hops can be repeated without end, and each round advances the guest by 4.38 Å along [0 1 0] on average.", "forms": {"A": {"energy, eV": 0.0, "form": "The guest lies off the sites, 1.99 Å from the nearest."}, "B": {"energy, eV": 0.96, "form": "The guest lies off the sites, 2.0 Å from the nearest. Empty or shared site: N (2.9 Å from the guest). An atom of N (6.1 Å from the guest) lies off the sites, 2.11 Å from an atom of Ta."}, "C": {"energy, eV": 0.71, "form": "The guest is on a site of N, 0.23 Å from its centre. An atom of N (3.4 Å from the guest) lies off the sites, 2.13 Å from an atom of Ta."}, "D": {"energy, eV": 1.02, "form": "The guest is on a site of N, 0.63 Å from its centre. Empty or shared sites: Ta (1.7 Å from the guest), N (2.6 Å from the guest). An atom of Ta (2.4 Å from the guest) lies off the sites, 2.31 Å from an atom of N. An atom of N (3.2 Å from the guest) lies off the sites, 2.12 Å from an atom of Ta. An atom of N (3.2 Å from the guest) lies off the sites, 2.12 Å from an atom of Ta."}}, "hops": [{"from": "A", "to": "B", "in which": "an atom of N moves 3.15 Å", "top, eV": 2.94}, {"from": "B", "to": "C", "in which": "the guest moves 2.65 Å", "top, eV": 2.54}, {"from": "C", "to": "D", "in which": "an atom of N moves 3.12 Å", "top, eV": 3.04}, {"from": "D", "to": "C", "in which": "an atom of N moves 3.12 Å", "top, eV": 3.04}, {"from": "C", "to": "B", "in which": "the guest moves 2.65 Å", "top, eV": 2.54}, {"from": "B", "to": "A", "in which": "an atom of N moves 3.15 Å", "top, eV": 2.94}]}, "notes_on_the_results": {"doubts": ["In r²SCAN this ideal crystal would gain by forming vacancies at any chemical potentials, so a real one probably differs from it, and nothing is given for an equilibrium."]}, "run_times": ["r²SCAN relaxation of the perfect supercell, in our DFT code (112 atoms): 73 s on 16 vCPUs (AMD EPYC).", "r²SCAN single points at the full cutoff, on the fine mesh with a search for lower electronic states, and on the coarse mesh, in our DFT code, 7 runs (112 to 113 atoms): 50 to 72 s each on one H100.", "single points in PBEsol, RPBE, optB86b-vdW, in our DFT code, 2 runs (112 to 113 atoms): 16 to 40 s each on one H100.", "relaxations of a reference crystal or molecule in each functional, in our DFT code, 8 runs (1 to 7 atoms): 7 to 166 s each on 8 vCPUs (AMD EPYC).", "a search for forms and paths with the learned potential PET-MAD-S 1.6, which only proposes structures, 2 runs (113 atoms): 2,083 to 6,885 s each on 8 vCPUs (AMD EPYC).", "a stretch of the search for the lowest path, which is many r²SCAN relaxations and elastic bands, in our DFT code, 3 runs (113 atoms): 345 to 942 s each on one H100.", "a search for forms and paths with the learned potential PET-OMat-S 1.0, which only proposes structures (113 atoms): 1,334 s on 8 vCPUs (Intel Xeon)."]}